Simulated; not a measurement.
{"material": "Fm-3m NaCl(100) on F-43m AlP(100)", "family": "junctions of semiconductors and insulators", "design": {"substrate": "AlP", "film": "NaCl", "fit": 1}, "method": "One abrupt interface between two stoichiometric slabs in vacuum, at 0 K, with the film strained to the substrate. Indices are on the axes of each space group's standard setting. Each crystal was relaxed beforehand in r²SCAN+rVV10 in VASP. The learned potential PET-MAD ranked its faces and endings, and with D3 chose the arrangement, and but for magnetic metals and some other magnets set the film's thinning and inner displacements and each slab's far face, which DFT holds as they are. r²SCAN+rVV10 in our DFT code (PAW, 480 eV, dipole correction) relaxed up to 6 Å on each side of the interface, and the same atoms of each slab alone, for up to three pairs of endings. The values are those of the pair with the highest work of separation less the cost of its two cuts, which is the potential's less what the bare slabs gain in DFT. Band edges are those of the unstrained bulk crystals in HSE06, plus any spin–orbit shift from r²SCAN in VASP, lined up by the atoms' potentials in each slab's middle, and followed to the interface along any field there.", "check_against_measurements": {"summary": "The valence offsets were compared with published measurements on 103 pairs, whatever face was measured, and the conduction offsets on 40, many of them derived from measured gaps. They were 0.91 and 0.93 eV off (root mean square). Half of the valence offsets were within 0.38 eV, but 19 missed by over 1 eV, and the worst by 3.9 eV. Sorted afterwards, those with a face that is said to be made neutral by a partly filled plane, or with a warning of a field, did no better than predicting no change, and those with a gap of over 6 eV were about 1.2 eV off. The work and the dipole are unchecked. About a fifth of the library was added after this comparison: most of its magnets, ordered alloys and semimetals, every crystal of over 24 atoms, and those with Pr, Nd or a noble gas.", "properties": {"valence offset": {"bar": "missed, with a mean error in a change of 0.92 eV, against a bar of 0.35 and 1.76 for predicting no change", "least_change_taken_as_resolved": "0.95 eV"}, "conduction offset": {"bar": "missed, with a mean error in a change of 0.70 eV, against a bar of 0.35 and 1.42 for predicting no change", "least_change_taken_as_resolved": "0.95 eV"}}}, "known_limit": "Our DFT code often warns that a k-mesh, which is shifted off Γ, lacks the crystal's symmetry. For 107 bulk crystals with that warning, the HSE06 gaps were within 0.1 eV of VASP's. Its effect on the slabs is untested.", "warnings": ["Nothing tests how far the two crystals would react in time, or whether this interface could be grown. Other faces, endings or oxygen contents can give very different values."], "caution": "Some of these results are doubtful; see the notes after them.", "substrate": {"formula": "AlP", "space_group": "F-43m", "lattice_lengths_A": [5.464, 5.464, 5.464], "face": "(100)", "cells_in_the_ending": 2, "outer_planes_before_relaxing": "Al, P₂ at 1.4 Å, Al₂ at 2.7 Å", "on_the_relaxed_bare_face": "each element's outermost atom lies at a depth of 0.0 Å for Al and 0.0 Å for P", "hse06_gap_eV": 2.27, "r2scan_rvv10_gap_without_spin_orbit_coupling_eV": 1.86, "spin_orbit_coupling_included": false, "bare_ionisation_energy_eV": 6.11, "bare_electron_affinity_eV": 3.84}, "film": {"formula": "NaCl", "space_group": "Fm-3m", "lattice_lengths_A": [5.551, 5.551, 5.551], "face": "(100)", "cells_in_the_ending": 1, "outer_planes_before_relaxing": "NaCl, NaCl at 2.8 Å", "on_the_relaxed_bare_face": "each element's outermost atom lies at a depth of 0.0 Å for Cl and 0.1 Å for Na", "note": "The lattice lengths are the unstrained crystal's, and the bare levels the strained film's.", "hse06_gap_eV": 6.69, "r2scan_rvv10_gap_without_spin_orbit_coupling_eV": 6.02, "spin_orbit_coupling_included": false, "bare_ionisation_energy_eV": 7.56, "bare_electron_affinity_eV": 0.88}, "fit": "2 cells of NaCl(100) on 2 of AlP(100), with [010] along [001], in 29.9 Å² and 56 atoms; the film is strained by −1.6% and −1.6% in the plane and +0.9% along its normal", "values": {"valence_offset_eV": -3.87, "conduction_offset_eV": 0.55, "work_of_separation_J_per_m2": 0.54, "shortest_distance_across_A": 2.77, "interface_dipole_eV": -2.42, "alignment": "straddling (type I), with the lower conduction edge in AlP and the higher valence edge in AlP"}, "standard_errors": {}, "definitions": {"valence_offset_eV": "The film's valence edge less the substrate's.", "conduction_offset_eV": "The film's conduction edge less the substrate's.", "work_of_separation_J_per_m2": "The energy to part the interface into two relaxed slabs, with the film still strained.", "shortest_distance_across_A": "The shortest distance between an atom of the substrate and one of the film.", "interface_dipole_eV": "How far joining raises the film's levels against the substrate's, from where a common vacuum level puts them."}, "search": ["the learned potential PET-MAD, with D3's dispersion, relaxed 32 placings of 2 pairs of endings, and has a work of separation of 0.69 J/m² for this one", "AlP(100) is made neutral by a partly filled outer plane, and ends, before relaxing and in 2 cells of its face, in Al, P₂ at 1.4 Å, Al₂ at 2.7 Å", "NaCl ends, before relaxing and in one cell of its face, in NaCl, NaCl at 2.8 Å"], "other_endings": ["in the same DFT with AlP ending in P, Al₂ at 1.4 Å, P₂ at 2.7 Å, which ranks 0.68 J/m² behind: valence offset −0.17 eV, conduction offset +4.25 eV, dipole +0.02 eV and work of separation 0.16 J/m², with a bare ionisation energy of 7.37 eV for AlP and Na–P nearest across (its joined cell's furthest atom, of Al, moved 0.49 Å; less sure, for states deep in a bare slab's gap)"], "bonding": "shortest distance across 2.77 Å (Cl–Al, the film's atom first); contacts within 1.17 times their covalent radii and 0.7 Å of both atoms' shortest: Na–P 6.7 per nm² at 2.83 Å, Na–Al 6.7 per nm² at 3.15 Å", "structure": {"cell_A": [[3.863, 3.863, 0.0], [-3.863, 3.863, 0.0], [0.0, 0.0, 50.4]], "symbols": "Al P P Al Al P P Al Al P P Al Al P P Al Al P P Al Al P P Al Al P P Al Na Cl Na Cl Na Cl Na Cl Na Cl Na Cl Na Cl Na Cl Na Cl Na Cl Na Cl Na Cl Na Cl Na Cl", "substrate_atoms": 28, "positions_from_the_learned_potential_A": [[-1.93, 5.8, 7.2], [-1.93, 3.62, 7.17], [1.93, 4.12, 7.17], [-3.86, 3.86, 8.58], [-0.0, 3.86, 8.58], [-0.02, 5.79, 9.97], [0.02, 1.93, 9.97], [-1.93, 5.8, 11.35], [1.93, 5.79, 11.32], [-1.93, 3.86, 12.7], [1.93, 3.86, 12.7], [-3.86, 3.86, 14.06], [0.0, 3.86, 14.06], [0.0, 5.8, 15.43], [0.0, 1.93, 15.43], [1.93, 1.93, 16.8], [-1.93, 1.93, 16.8], [-1.93, 3.86, 18.16], [1.93, 3.86, 18.16], [0.0, 7.73, 19.54], [0.0, 3.86, 19.53], [-0.0, 5.79, 20.88], [-0.0, 1.93, 20.88], [1.93, 1.93, 22.27], [-1.93, 1.93, 22.27], [-2.13, 3.86, 23.64], [2.12, 3.86, 23.64], [-0.0, 3.87, 24.34], [1.94, 3.85, 43.12], [0.01, 5.78, 43.23], [0.02, 5.79, 40.39], [-1.92, 3.85, 40.36], [1.94, 3.85, 37.58], [0.01, 5.79, 37.58], [0.01, 5.79, 34.78], [-1.93, 3.85, 34.78], [1.94, 3.85, 31.98], [0.01, 5.79, 31.98], [0.0, 5.71, 29.25], [2.01, 3.86, 29.14], [2.25, 3.87, 26.42], [0.0, 5.52, 26.31], [-1.92, 3.85, 43.12], [0.01, 1.92, 43.23], [0.02, 1.93, 40.39], [1.94, 3.85, 40.36], [-1.93, 3.85, 37.58], [0.01, 1.92, 37.58], [0.01, 1.92, 34.78], [1.94, 3.85, 34.78], [-1.93, 3.85, 31.98], [0.01, 1.92, 31.98], [0.0, 2.01, 29.25], [-2.0, 3.86, 29.14], [-2.24, 3.87, 26.43], [0.0, 2.21, 26.31]], "relaxed_positions_A": [[-1.93, 5.8, 7.2], [-1.93, 3.62, 7.17], [1.93, 4.12, 7.17], [-3.86, 3.86, 8.58], [-0.0, 3.86, 8.58], [-0.02, 5.79, 9.97], [0.02, 1.93, 9.97], [-1.93, 5.8, 11.35], [1.93, 5.79, 11.32], [-1.93, 3.86, 12.7], [1.93, 3.86, 12.7], [-3.86, 3.86, 14.06], [0.0, 3.86, 14.06], [0.0, 5.8, 15.43], [0.0, 1.93, 15.43], [1.93, 1.93, 16.8], [-1.93, 1.93, 16.8], [-1.93, 3.86, 18.16], [1.93, 3.86, 18.16], [0.0, 7.73, 19.54], [-0.0, 3.86, 19.53], [0.0, 5.79, 20.9], [0.0, 1.93, 20.9], [1.93, 1.93, 22.28], [-1.93, 1.93, 22.28], [-2.15, 3.86, 23.67], [2.15, 3.86, 23.67], [0.0, 3.87, 24.24], [1.94, 3.85, 43.21], [0.01, 5.79, 43.32], [0.01, 5.79, 40.48], [-1.92, 3.86, 40.45], [1.94, 3.86, 37.67], [0.0, 5.79, 37.67], [0.0, 5.79, 34.87], [-1.93, 3.86, 34.87], [1.94, 3.86, 32.07], [0.0, 5.79, 32.07], [0.0, 5.72, 29.26], [2.0, 3.86, 29.27], [2.2, 3.86, 26.5], [0.0, 5.55, 26.44], [-1.92, 3.85, 43.21], [0.01, 1.92, 43.32], [0.01, 1.93, 40.48], [1.94, 3.86, 40.45], [-1.93, 3.86, 37.67], [0.0, 1.92, 37.67], [0.0, 1.92, 34.87], [1.94, 3.86, 34.87], [-1.93, 3.86, 32.07], [0.0, 1.92, 32.07], [0.0, 2.0, 29.27], [-1.99, 3.86, 29.27], [-2.19, 3.86, 26.5], [0.0, 2.16, 26.45]], "largest_force_eV_per_A": 0.032}, "notes_on_the_results": {"warnings": ["AlP's bare levels, and so the dipole, are those of its partly filled plane, and may be far from a real surface's. So may the line-up, where the crystals hardly bond.", "Alone, the slab of AlP has rearranged, moving an atom of Al by 1.3 Å, much as in the joined cell. Its bare levels are that slab's, and the work is measured against it."]}, "run_times": ["structure search with the learned potential PET-MAD and D3 (56 atoms): 136 s on 16 vCPUs (AMD EPYC).", "r²SCAN+rVV10 potentials and edges of a bulk crystal in our DFT code, 2 runs (2 atoms): 4 to 12 s each on 16 vCPUs (AMD EPYC).", "HSE06 band edges of a bulk crystal in our DFT code, 2 runs (2 atoms): 4 to 5 s each on 16 vCPUs (AMD EPYC, Intel Xeon).", "r²SCAN+rVV10 relaxation of a slab in our DFT code, 5 runs (28 to 56 atoms): 17 to 166 s each on 16 vCPUs (AMD EPYC, Intel Xeon).", "r²SCAN+rVV10 single point of a slab in our DFT code, 5 runs (28 to 56 atoms): 7 to 20 s each on 16 vCPUs (AMD EPYC, Intel Xeon)."]}